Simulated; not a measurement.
{"film": "amorphous In–Zn oxide (In:Zn = 5:1)", "defect": "an added H₂ molecule", "series": "H₂ molecules in amorphous In–Zn oxide (In:Zn = 5:1), from site to site", "method": "Plane-wave PAW DFT in our DFT code, at the one k-point (¼, ¼, ¼) and at the film's own fixed lattice. r²SCAN found the structures, with the middle of a smooth cutoff at 330 eV in the searches and then at 540 eV. HSE06, DD-PBE0 and HISS are single points at those structures, at 510 eV. DD-PBE0 has 1/ε∞ = 0.244 of exact exchange, by the film's calculated ε∞, and HISS is a double range-separated hybrid. An even number of electrons was relaxed without spin, and then tested for a lower magnetic state in r²SCAN, but in the hybrids only at saddles with a narrow gap. \"HSE06, relaxed\" is no single point, but has each structure converged again in HSE06. At each charge DFT relaxed starting structures about the site, and for a full shell that stayed there a learned potential proposed more. The lowest form at the site was taken, which needn't be the lowest in the cell. Where hops were searched, it then settled, step by step, into any lower minimum that it reaches with its electrons kept, either over less than 0.2 eV or, if that minimum is no hop away, by a way no higher than its lowest hop. Values are for the settled form unless they say otherwise. Only intact H₂ was searched, and a split pair may lie lower. Its turning is treated as a harmonic vibration, which is crude in a wide void. A hop moves an O or H by over 1.5 Å to another site, or changes what an H is bonded to. It keeps any trapped electrons at every minimum and saddle on its way, and in r²SCAN has a barrier back of at least 0.15 eV. Its barrier is r²SCAN's highest saddle over the start, with no zero-point energy or correction for images. Where it has several, those within 0.1 eV of that one were tested too, and some lower ones, as where its prefactor is large. Its rate adds the waiting time over any of them that lengthens the wait by a quarter or more in some method. An untested one may still be the slowest. A rate is along that one way, and counts no time in any minimum but the start. A hop's end may fall further. A single hop may be undone, so these aren't the activation energies of diffusion. Climbing-image nudged elastic bands (NEBs) ran towards the likeliest neighbouring minima. A saddle was sought at each hump, and any that converged was relaxed down both sides, until saddles, or NEBs with no hump, joined the two ends, or a few rounds had run. The lowest hops found are given, with each sort of end in turn. Rates are from harmonic transition-state theory with quantum modes and no thermal expansion, times Skodje and Truhlar's tunnelling factor for a parabolic barrier. A prefactor is one saddle's rate divided by exp(−barrier/kT), so it includes the zero-point energy, which the barrier leaves out. Every method's rate has r²SCAN's prefactor, in which any other mode within 15 cm⁻¹ of zero counts as 15. The modes are the whole cell's, at the lower cutoff. Structures and charges are r²SCAN's. In, Ga and Zn count as bonded to O within 2.65, 2.35 and 2.5 Å, and to H within 2.45, 2.2 and 2.25. A bond to O is broken or made if it passes that by 0.15 Å on both sides. Coordinates are in Å from the O, the vacant site, the H or the middle of two H.", "film's_making": "The film is modelled by 7 cubic, periodic and stoichiometric cells of 174 atoms, with no surface and no hydrogen of their own. A learned potential cooled each from a melt, at 30 K/ps from 1,900 to 700 K, at no pressure. Most compositions were cooled more slowly, but those like this one then tend to crystallise. 1 more of this film's cells was dropped for beginning to crystallise. r²SCAN relaxed the cells to zero pressure, though a cube keeps a shear stress of about 1 GPa, and aged them: it put a vacancy (neutral, and +2) or a proton at each O, or a hydride beside each metal atom, relaxed, undid that and relaxed again, and kept any form that was over 0.04 eV lower with no O–O or metal–metal bond. A wider search can still find lower ones. A sputtered or ALD film isn't made so, and its structure may differ.", "known_errors": "At 34 sites r²SCAN's search was repeated with twice the effort and another seed. Of their 50 lowest barriers, 37 stayed within 0.05 eV. The rest moved by a median of 24%, and three several-fold, mostly as the defect began in another form. At the full cutoff and with opposite finite differences, 12 hops' r²SCAN prefactors moved by 0.08 of a decade (root mean square; 20%), but the harmonic approximation itself wasn't tested. Converged again in cells eight times as large, in r²SCAN at the lower cutoff, 61 barriers moved by 0.10 eV (root mean square; 12% of their mean), and most where the defect rearranges the film widely. Nine more had saddles whose filled level lay over r²SCAN's conduction edge or within 0.3 eV of it, and at least four of those ionised. Even with their electrons kept at the defect, the nine fell by 25% on average (17% in HSE06 at those structures), and two by over 75%. At the same structures, 31 r²SCAN barriers differed in VASP by 0.05 eV (root mean square; 6%). Against the RPA at the same structures, 36 barriers of defects with H were on average 12% lower in r²SCAN, and 7 to 8% in HSE06 and DD-PBE0, while HISS's scattered by 12%. For 24 of bare vacancies, the root mean square difference was 5% in HSE06 and DD-PBE0, 10% in r²SCAN and 14% in HISS.", "lab_check": "We found no measured barrier or rate that is known to be this defect's, so these values are unchecked. Models of films' anneals and transistors' drift that were built on like calculations have missed their tests against measurements.", "cell": {"atoms": "In60 Zn12 O102", "side_Å": 13.24, "film's_density_g/cm³": 6.63}, "site": "cell 3, site 105, an O that was chosen beside its cell's widest void", "charges": [{"charge": "0", "start": {"hydrogen_is": "one H on metal and a hydroxyl", "hydrogen": [{"nearest_O_Å": 0.988, "next_O_Å": 2.61, "between_those_O_Å": 2.8, "nearest_O's_metals": "Zn at 2.02 Å (4 O), In at 2.19 Å (5 O), In at 2.35 Å (6 O)", "other_H_Å": 1.459, "Bader_charge_e": 0.55}, {"nearest_O_Å": 2.398, "its_metals": "In at 1.80 Å (4 O)", "other_H_Å": 1.459, "Bader_charge_e": -0.42}]}, "search": "66 relaxations at neighbouring places, 43 NEBs and 50 saddles", "ionising": "It can give electrons to the conduction band, as it becomes two hydroxyls. In r²SCAN the lowest such way found has its top 1.24 eV over the start. That is only an upper bound, and has no rate, since the band lies well over its true edge at this k-point.", "hops": [{"hop": "the proton moves to another O", "saddles_on_the_way": 2, "places_move,_whichever_atoms_take_them,_by_Å": {"the hydroxyl's O": 4.43, "the proton": 2.9, "the hydride": 0.41}, "film's_change": {"furthest_move": "O by 0.33 Å", "bonds_made": "1 In–O"}, "saddle": {"its_unstable_mode_moves_most": "H", "hydrogen": [{"nearest_O_Å": 2.246, "its_metals": "In at 2.02 Å (4 O)", "other_H_Å": 0.906, "Bader_charge_e": -0.36}, {"nearest_O_Å": 1.343, "next_O_Å": 2.92, "between_those_O_Å": 3.61, "nearest_O's_metals": "In at 2.18 Å (5 O), In at 2.18 Å (6 O), In at 2.20 Å (5 O)", "other_H_Å": 0.906, "Bader_charge_e": 0.35}], "atoms_within_3.5_Å_of_the_moving_H_xyz": "H 0.00 0.00 0.00; H -0.81 -0.36 0.18; O 1.27 0.41 -0.19; In -2.53 -0.02 -0.82; In 2.45 -1.19 0.68; O -1.86 2.02 -0.98; In 0.16 0.71 2.84; O 1.37 -0.97 2.44; In 2.10 -0.06 -2.15; In 2.24 2.31 0.34; O -1.44 -2.92 -0.08; O -1.77 -0.98 -2.58; Zn -0.79 -2.60 -1.85; O 1.48 -2.94 0.15; In -0.27 2.74 -2.01; O -3.26 0.57 0.98; O 0.60 1.12 -3.22; O 0.51 3.44 -0.02", "imaginary_wavenumber_cm⁻¹": 576}, "end": {"hydrogen_is": "one H on metal and a hydroxyl", "hydrogen": [{"nearest_O_Å": 2.348, "its_metals": "In at 1.83 Å (4 O)", "other_H_Å": 1.341, "Bader_charge_e": -0.44}, {"nearest_O_Å": 1.013, "next_O_Å": 2.94, "between_those_O_Å": 2.95, "nearest_O's_metals": "In at 2.21 Å (6 O), In at 2.23 Å (5 O), In at 2.29 Å (5 O)", "other_H_Å": 1.341, "Bader_charge_e": 0.56}]}, "end_over_the_start_eV": {"r²SCAN": 0.41, "HSE06": 0.46, "DD-PBE0": 0.46, "HISS": 0.5, "HSE06, relaxed": 0.46}, "barrier_eV": {"r²SCAN": 0.62, "HSE06": 0.75, "DD-PBE0": 0.75, "HISS": 0.85, "HSE06, relaxed": 0.74}, "barrier's_range_across_methods": {"eV": 0.23, "percent_of_their_mean": 31}, "zero-point_change_eV": -0.13, "other_saddles_that_slow_it": [{"over_r²SCAN's_highest_eV": {"r²SCAN": -0.1, "HSE06": -0.13, "DD-PBE0": -0.13, "HISS": -0.16}, "imaginary_wavenumber_cm⁻¹": 434, "zero-point_change_eV": -0.09, "prefactor_THz": {"100 °C": 110.0, "250 °C": 60.0, "400 °C": 45.0}}], "rates": {"100 °C": {"prefactor_THz": 790.0, "log10_of_the_rate_per_second": {"r²SCAN": 6.4, "HSE06": 4.7, "DD-PBE0": 4.7, "HISS": 3.4, "HSE06, relaxed": 4.8}, "range_in_decades": 3.1, "H's_rate_over_D's": 2.7}, "250 °C": {"prefactor_THz": 310.0, "log10_of_the_rate_per_second": {"r²SCAN": 8.3, "HSE06": 7.2, "DD-PBE0": 7.1, "HISS": 6.2, "HSE06, relaxed": 7.2}, "range_in_decades": 2.1, "H's_rate_over_D's": 2.0}, "400 °C": {"prefactor_THz": 190.0, "log10_of_the_rate_per_second": {"r²SCAN": 9.4, "HSE06": 8.5, "DD-PBE0": 8.5, "HISS": 7.8, "HSE06, relaxed": 8.6}, "range_in_decades": 1.6, "H's_rate_over_D's": 1.8}}, "notes": ["Its rates, and H's over D's (in r²SCAN), count the other saddle given too, while the barrier and the prefactor beside them are those of r²SCAN's highest alone. A height over it is from single points at both saddles, as the search left them, with spin tested only at a narrow gap. Relaxed HSE06 takes HSE06's."]}, {"hop": "the proton moves to another O", "saddles_on_the_way": 1, "at_the_highest": "a rearrangement on the way", "places_move,_whichever_atoms_take_them,_by_Å": {"the hydroxyl's O": 2.93, "the proton": 2.74, "the hydride": 0.67}, "film's_change": {"furthest_move": "Zn by 1.30 Å", "move_over_0.5_Å": "1 Zn and 1 O", "bonds_broken": "1 In–O and 2 Zn–O", "bonds_made": "2 In–O and 1 Zn–O"}, "saddle": {"its_unstable_mode_moves_most": "H", "hydrogen": [{"nearest_O_Å": 0.962, "next_O_Å": 2.42, "between_those_O_Å": 2.94, "nearest_O's_metals": "Zn at 1.96 Å (4 O), In at 2.12 Å (5 O)", "other_H_Å": 3.189, "Bader_charge_e": 0.53}, {"nearest_O_Å": 2.507, "its_metals": "In at 1.76 Å (4 O)", "other_H_Å": 3.189, "Bader_charge_e": -0.34}], "atoms_within_3.5_Å_of_the_moving_H_xyz": "H 0.00 0.00 0.00; O 0.83 0.43 0.24; Zn 1.35 0.88 -1.60; In -1.84 -0.93 1.17; O -1.95 1.07 0.96; O 0.10 -2.02 1.45; O -1.52 -1.81 -0.83; O 0.93 -0.93 -2.20; In 1.94 -0.77 1.58; H 1.01 2.89 0.88; In 0.07 -3.18 -0.36; O 0.27 2.47 -2.12; In -0.38 3.29 -0.12; In -0.94 -1.59 -2.96", "imaginary_wavenumber_cm⁻¹": 345}, "end": {"hydrogen_is": "one H on metal and a hydroxyl", "hydrogen": [{"nearest_O_Å": 1.054, "next_O_Å": 1.45, "between_those_O_Å": 2.49, "nearest_O's_metals": "In at 2.11 Å (5 O), In at 2.16 Å (6 O), In at 2.53 Å (6 O)", "other_H_Å": 3.749, "Bader_charge_e": 0.63}, {"nearest_O_Å": 2.61, "its_metals": "Zn at 1.60 Å (3 O), In at 1.85 Å (4 O)", "other_H_Å": 3.749, "Bader_charge_e": -0.4}]}, "end_over_the_start_eV": {"r²SCAN": 0.42, "HSE06": 0.53, "DD-PBE0": 0.53, "HISS": 0.59}, "barrier_eV": {"r²SCAN": 0.67, "HSE06": 0.7, "DD-PBE0": 0.7, "HISS": 0.76, "HSE06, relaxed": 0.7}, "barrier's_range_across_methods": {"eV": 0.09, "percent_of_their_mean": 13}, "zero-point_change_eV": -0.04, "rates": {"100 °C": {"prefactor_THz": 42.0, "log10_of_the_rate_per_second": {"r²SCAN": 4.6, "HSE06": 4.1, "DD-PBE0": 4.2, "HISS": 3.4, "HSE06, relaxed": 4.1}, "range_in_decades": 1.2, "H's_rate_over_D's": 1.3}, "250 °C": {"prefactor_THz": 41.0, "log10_of_the_rate_per_second": {"r²SCAN": 7.2, "HSE06": 6.8, "DD-PBE0": 6.9, "HISS": 6.3, "HSE06, relaxed": 6.8}, "range_in_decades": 0.9, "H's_rate_over_D's": 1.2}, "400 °C": {"prefactor_THz": 43.0, "log10_of_the_rate_per_second": {"r²SCAN": 8.6, "HSE06": 8.4, "DD-PBE0": 8.4, "HISS": 8.0, "HSE06, relaxed": 8.4}, "range_in_decades": 0.7, "H's_rate_over_D's": 1.2}}, "notes": ["At the end, relaxing in HSE06 led to another structure, with a move of 1.1 Å, so that has no value."]}, {"hop": "from one H on metal and a hydroxyl to H₂", "saddles_on_the_way": 3, "H_moves_Å": [4.53, 3.81], "film's_change": {"furthest_move": "In by 0.94 Å", "move_over_0.5_Å": "1 In", "bonds_broken": "1 In–O", "bonds_made": "3 In–O and 1 Zn–O"}, "saddle": {"its_unstable_mode_moves_most": "H", "hydrogen": [{"nearest_O_Å": 1.701, "its_metals": "In at 2.37 Å (5 O)", "other_H_Å": 0.773, "Bader_charge_e": 0.11}, {"nearest_O_Å": 2.013, "its_metals": "In at 2.18 Å (5 O)", "other_H_Å": 0.773, "Bader_charge_e": -0.12}], "atoms_within_3.5_Å_of_the_moving_H_xyz": "H 0.00 0.00 0.00; H -0.27 0.61 0.39; O -0.08 -1.88 -0.72; In -1.04 -1.47 1.23; O -0.27 2.25 0.83; O 2.28 0.61 -1.29; Zn 1.33 -1.25 -2.01; In 1.55 2.29 -0.04; O -2.78 -1.00 0.01; Zn -1.85 -1.76 -1.64; O -1.44 -0.12 2.75; O 2.93 -0.03 1.69; O 0.00 2.89 -1.76; Zn 1.10 -3.27 0.12", "imaginary_wavenumber_cm⁻¹": 294}, "end": {"hydrogen_is": "H₂", "hydrogen": [{"nearest_O_Å": 1.909, "other_H_Å": 0.755, "Bader_charge_e": 0.09}, {"nearest_O_Å": 2.211, "its_metals": "In at 2.36 Å (5 O)", "other_H_Å": 0.755, "Bader_charge_e": -0.11}]}, "end_over_the_start_eV": {"r²SCAN": 0.89, "HSE06": 1.02, "DD-PBE0": 1.02, "HISS": 1.11, "HSE06, relaxed": 1.02}, "barrier_eV": {"r²SCAN": 1.23, "HSE06": 1.32, "DD-PBE0": 1.32, "HISS": 1.39, "HSE06, relaxed": 1.32}, "barrier's_range_across_methods": {"eV": 0.16, "percent_of_their_mean": 12}, "zero-point_change_eV": -0.04, "rates": {"100 °C": {"prefactor_THz": 3.7, "log10_of_the_rate_per_second": {"r²SCAN": -4.1, "HSE06": -5.2, "DD-PBE0": -5.3, "HISS": -6.2, "HSE06, relaxed": -5.2}, "range_in_decades": 2.1, "H's_rate_over_D's": 1.6}, "250 °C": {"prefactor_THz": 2.9, "log10_of_the_rate_per_second": {"r²SCAN": 0.6, "HSE06": -0.2, "DD-PBE0": -0.3, "HISS": -0.9, "HSE06, relaxed": -0.2}, "range_in_decades": 1.5, "H's_rate_over_D's": 1.5}, "400 °C": {"prefactor_THz": 2.6, "log10_of_the_rate_per_second": {"r²SCAN": 3.2, "HSE06": 2.6, "DD-PBE0": 2.5, "HISS": 2.0, "HSE06, relaxed": 2.6}, "range_in_decades": 1.2, "H's_rate_over_D's": 1.4}}}]}], "note_on_the_runs": "A run of rough relaxations has up to four, with the time of all and the steps of the longest.", "run_times": ["rough r²SCAN relaxations of a search, in our DFT code, 18 runs (176 atoms): 157 to 2,259 s each on 4 vCPUs (AMD EPYC, Intel Xeon).", "rough r²SCAN bands, with their saddles and descents, in our DFT code, 19 runs (176 atoms): 408 to 3,017 s each on 8 vCPUs (AMD EPYC, Intel Xeon).", "rough r²SCAN bands, with their saddles and descents, in our DFT code, 24 runs (176 atoms): 237 to 9,226 s each on 4 vCPUs (AMD EPYC, Intel Xeon).", "r²SCAN saddle search and single point, in our DFT code, 4 runs (176 atoms): 237 to 371 s each on 8 vCPUs (AMD EPYC).", "single points in HSE06, DD-PBE0, HISS, with the search for lower states, in our DFT code, 6 runs (176 atoms): 42 to 56 s each on one H100.", "HSE06 saddle search and single point, in our DFT code, 3 runs (176 atoms): 32 to 38 s each on one H100.", "r²SCAN relaxation and single point, in our DFT code, 3 runs (176 atoms): 162 to 398 s each on 8 vCPUs (AMD EPYC, Intel Xeon).", "HSE06 relaxation and single point, in our DFT code, 3 runs (176 atoms): 24 to 40 s each on one H100.", "the whole cell's rough r²SCAN force constants, by finite differences, in our DFT code, 5 runs (176 atoms): 218 to 233 s each on one H100.", "single points in r²SCAN, HSE06, DD-PBE0, HISS, with the search for lower states, in our DFT code, 2 runs (176 atoms): 46 to 52 s each on one H100."]}